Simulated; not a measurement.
{"series": "Ordered monolayers: R = octyl; bare Ni(111); 3.85 molecules per nm²", "what_changes": "the head", "about": "These values are gathered from the members' own records, and the series may have further members that aren't given here. A pair of members is compared in the methods that have both. The methods disagree on it if two put it in opposite orders, each by more than any stated margin, and it's otherwise too close to tell if one is within that margin. Signs are counted likewise. A percentage is null where the mean size is within the margin. Agreement between methods doesn't show that they're right.", "quantities": [{"quantity": "the energy of the equation, per molecule, in eV", "methods_and_checks": ["Plane-wave PAW DFT in VASP 6.6.1, at 0 K with no vibrations. rev-vdW-DF2 relaxed the structures, and r²SCAN+rVV10, optB88-vdW and BEEF-vdW are single points on those. These calculations missed our marks against measured monolayers, as their changes of work function are off by 69 to 87%, mostly too negative, and their energies are unchecked. A second, harder search of 55 random layers found a packing over 0.1 eV lower for 3 of them, by up to 0.3 eV (16%). It moved their changes of work function, which depend strongly on the packing, by about 0.14 eV (12%) on average, and by up to 1.6 eV."], "members": [{"member": "R–COOH → RCOO* + ½ H₂", "rev-vdW-DF2": -1.47, "r²SCAN+rVV10": -1.78, "optB88-vdW": -1.84, "BEEF-vdW": -1.19}, {"member": "R–C≡CH → RCC* + ½ H₂", "rev-vdW-DF2": -2.48, "r²SCAN+rVV10": -2.56, "optB88-vdW": -2.6, "BEEF-vdW": -1.64}, {"member": "R–NH₂ → RNH₂*", "rev-vdW-DF2": -1.46, "r²SCAN+rVV10": -1.61, "optB88-vdW": -1.73, "BEEF-vdW": -0.79}, {"member": "R–OH → RO* + ½ H₂", "rev-vdW-DF2": -1.21, "r²SCAN+rVV10": -1.55, "optB88-vdW": -1.5, "BEEF-vdW": -0.75}, {"member": "R–PO(OH)₂ → RPO₃* + H₂", "note": "This layer is overcrowded: in rev-vdW-DF2 that of 3.21 per nm², at -1.34 eV a molecule, is lower even per area.", "rev-vdW-DF2": -0.97, "r²SCAN+rVV10": -1.49, "optB88-vdW": -1.36, "BEEF-vdW": -0.41}, {"member": "R–PO(OH)₂ → RPO₃H* + ½ H₂", "rev-vdW-DF2": -1.96, "r²SCAN+rVV10": -2.38, "optB88-vdW": -2.36, "BEEF-vdW": -1.39}, {"member": "R–SH → RS* + ½ H₂", "rev-vdW-DF2": -2.27, "r²SCAN+rVV10": -2.44, "optB88-vdW": -2.49, "BEEF-vdW": -1.56}, {"member": "R–SO₃H → RSO₃* + ½ H₂", "rev-vdW-DF2": -1.59, "r²SCAN+rVV10": -2.05, "optB88-vdW": -2.01, "BEEF-vdW": -1.04}], "agreement": {"margin": 0.1, "all methods": {"on_each_member's_sign": {"agree": 8, "disagree": 0}, "on_each_pair's_order": {"agree": 22, "disagree": 1, "too_close_to_tell": 5}}, "r²SCAN+rVV10 against rev-vdW-DF2": {"on_each_member's_sign": {"agree": 8, "disagree": 0}, "on_each_pair's_order": {"agree": 24, "disagree": 0, "too_close_to_tell": 4}, "mean_difference": -0.306, "mean_absolute_difference_as_percent_of_the_mean_size": 18.3, "mean_absolute_difference_in_changes_between_members_as_percent_of_their_mean_size": 30.9}, "optB88-vdW against rev-vdW-DF2": {"on_each_member's_sign": {"agree": 8, "disagree": 0}, "on_each_pair's_order": {"agree": 27, "disagree": 0, "too_close_to_tell": 1}, "mean_difference": -0.31, "mean_absolute_difference_as_percent_of_the_mean_size": 18.5, "mean_absolute_difference_in_changes_between_members_as_percent_of_their_mean_size": 19.7}, "BEEF-vdW against rev-vdW-DF2": {"on_each_member's_sign": {"agree": 8, "disagree": 0}, "on_each_pair's_order": {"agree": 24, "disagree": 1, "too_close_to_tell": 3}, "mean_difference": 0.58, "mean_absolute_difference_as_percent_of_the_mean_size": 34.6, "mean_absolute_difference_in_changes_between_members_as_percent_of_their_mean_size": 31.7}}}, {"quantity": "the change of work function, in eV", "methods_and_checks": ["Plane-wave PAW DFT in VASP 6.6.1, at 0 K with no vibrations. rev-vdW-DF2 relaxed the structures, and r²SCAN+rVV10, optB88-vdW and BEEF-vdW are single points on those. These calculations missed our marks against measured monolayers, as their changes of work function are off by 69 to 87%, mostly too negative, and their energies are unchecked. A second, harder search of 55 random layers found a packing over 0.1 eV lower for 3 of them, by up to 0.3 eV (16%). It moved their changes of work function, which depend strongly on the packing, by about 0.14 eV (12%) on average, and by up to 1.6 eV."], "members": [{"member": "R–COOH → RCOO* + ½ H₂", "rev-vdW-DF2": -1.39, "r²SCAN+rVV10": -1.31, "optB88-vdW": -1.33, "BEEF-vdW": -1.19}, {"member": "R–C≡CH → RCC* + ½ H₂", "rev-vdW-DF2": -1.42, "r²SCAN+rVV10": -1.29, "optB88-vdW": -1.39, "BEEF-vdW": -1.26}, {"member": "R–NH₂ → RNH₂*", "rev-vdW-DF2": -2.7, "r²SCAN+rVV10": -2.65, "optB88-vdW": -2.69, "BEEF-vdW": -2.63}, {"member": "R–OH → RO* + ½ H₂", "rev-vdW-DF2": -1.93, "r²SCAN+rVV10": -1.67, "optB88-vdW": -1.89, "BEEF-vdW": -1.77}, {"member": "R–PO(OH)₂ → RPO₃* + H₂", "note": "This layer is overcrowded: in rev-vdW-DF2 that of 3.21 per nm², at -1.34 eV a molecule, is lower even per area.", "rev-vdW-DF2": -0.72, "r²SCAN+rVV10": -0.39, "optB88-vdW": -0.64, "BEEF-vdW": -0.46}, {"member": "R–PO(OH)₂ → RPO₃H* + ½ H₂", "rev-vdW-DF2": -1.17, "r²SCAN+rVV10": -1.09, "optB88-vdW": -1.13, "BEEF-vdW": -1.0}, {"member": "R–SH → RS* + ½ H₂", "rev-vdW-DF2": -1.37, "r²SCAN+rVV10": -1.28, "optB88-vdW": -1.33, "BEEF-vdW": -1.19}, {"member": "R–SO₃H → RSO₃* + ½ H₂", "rev-vdW-DF2": -0.4, "r²SCAN+rVV10": -0.31, "optB88-vdW": -0.36, "BEEF-vdW": -0.22}], "agreement": {"margin": 0.3, "all methods": {"on_each_member's_sign": {"agree": 7, "disagree": 0, "too_close_to_tell": 1}, "on_each_pair's_order": {"agree": 21, "disagree": 0, "too_close_to_tell": 7}}, "r²SCAN+rVV10 against rev-vdW-DF2": {"on_each_member's_sign": {"agree": 8, "disagree": 0}, "on_each_pair's_order": {"agree": 21, "disagree": 0, "too_close_to_tell": 7}, "mean_difference": 0.139, "mean_absolute_difference_as_percent_of_the_mean_size": 10.0, "mean_absolute_difference_in_changes_between_members_as_percent_of_their_mean_size": 13.1}, "optB88-vdW against rev-vdW-DF2": {"on_each_member's_sign": {"agree": 8, "disagree": 0}, "on_each_pair's_order": {"agree": 21, "disagree": 0, "too_close_to_tell": 7}, "mean_difference": 0.0425, "mean_absolute_difference_as_percent_of_the_mean_size": 3.1, "mean_absolute_difference_in_changes_between_members_as_percent_of_their_mean_size": 2.8}, "BEEF-vdW against rev-vdW-DF2": {"on_each_member's_sign": {"agree": 7, "disagree": 0, "too_close_to_tell": 1}, "on_each_pair's_order": {"agree": 21, "disagree": 0, "too_close_to_tell": 7}, "mean_difference": 0.173, "mean_absolute_difference_as_percent_of_the_mean_size": 12.4, "mean_absolute_difference_in_changes_between_members_as_percent_of_their_mean_size": 7.0}}}]}